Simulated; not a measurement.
{"series": "Adsorption of MoO2Cl2 on F-ended (0001) faces of semiconductors", "what_changes": "the compound", "about": "These values are gathered from the members' own records, and the series may have further members that aren't given here. A pair of members is compared in the methods that have both. The methods disagree on it if two put it in opposite orders, each by more than any stated margin, and it's otherwise too close to tell if one is within that margin. Signs are counted likewise. A percentage is null where the mean size is within the margin. Agreement between methods doesn't show that they're right.", "quantities": [{"quantity": "adsorption energy, in eV", "methods_and_checks": ["Plane-wave PAW DFT, with one adsorbate in a periodic slab's cell. A learned potential proposed the poses, r²SCAN+rVV10 relaxed the best, and the other functionals took its lowest structure, which they relaxed again on metals and left as it was elsewhere, so another form may be lower in them. Each value is for the lowest structure found in which the adsorbate stays whole, counted from the clean slab and the free adsorbate, and is negative for binding. A member that reacted in every start, or in effect in its lowest structure, is missing. Reactions weren't searched for and no barrier was calculated, so a member with no remark on a lower product may be only metastable too. Members can also differ in their cell, as each one's coverage shows, and unlike surfaces in their slab's thickness and in how fully they're ended."], "members": [{"member": "AlN(0001), with three F for every four top Al atoms", "note": "1.0 per nm²; O bonded to the surface's Al at 1.87 Å, with 6 Al–F bonds of the slab opened; its class is unchecked against measurements", "r²SCAN+rVV10": -3.13, "rev-vdW-DF2": -2.59, "RPBE-D3": -2.66, "HSE06-D3": -3.2, "ωB97M-V": -2.73}, {"member": "GaN(0001), with three F for every four top Ga atoms", "note": "1.0 per nm²; Mo bonded to the surface's F at 2.16 Å, with 3 Ga–F bonds of the slab opened; its class is unchecked against measurements", "r²SCAN+rVV10": -2.23, "rev-vdW-DF2": -1.71, "RPBE-D3": -1.6, "HSE06-D3": -2.23, "ωB97M-V": -1.99}, {"member": "fluorinated wurtzite ZnO(0001), with 5.6 bridging F per nm²", "note": "0.9 per nm²; Mo bonded to the surface's F at 1.96 Å, with 4 Zn–F bonds of the slab opened; its class is unchecked against measurements", "r²SCAN+rVV10": -2.19, "rev-vdW-DF2": -1.7, "RPBE-D3": -1.77, "HSE06-D3": -2.24, "ωB97M-V": -2.08}], "agreement": {"margin": 0.05, "all methods": {"on_each_member's_sign": {"agree": 3, "disagree": 0}, "on_each_pair's_order": {"agree": 2, "disagree": 0, "too_close_to_tell": 1}}, "rev-vdW-DF2 against r²SCAN+rVV10": {"on_each_member's_sign": {"agree": 3, "disagree": 0}, "on_each_pair's_order": {"agree": 2, "disagree": 0, "too_close_to_tell": 1}, "mean_difference": 0.517, "mean_absolute_difference_as_percent_of_the_mean_size": 20.5, "mean_absolute_difference_in_changes_between_members_as_percent_of_their_mean_size": 5.3}, "RPBE-D3 against r²SCAN+rVV10": {"on_each_member's_sign": {"agree": 3, "disagree": 0}, "on_each_pair's_order": {"agree": 2, "disagree": 0, "too_close_to_tell": 1}, "mean_difference": 0.507, "mean_absolute_difference_as_percent_of_the_mean_size": 20.1, "mean_absolute_difference_in_changes_between_members_as_percent_of_their_mean_size": 22.3}, "HSE06-D3 against r²SCAN+rVV10": {"on_each_member's_sign": {"agree": 3, "disagree": 0}, "on_each_pair's_order": {"agree": 2, "disagree": 0, "too_close_to_tell": 1}, "mean_difference": -0.04, "mean_absolute_difference_as_percent_of_the_mean_size": 1.6, "mean_absolute_difference_in_changes_between_members_as_percent_of_their_mean_size": 7.4}, "ωB97M-V against r²SCAN+rVV10": {"on_each_member's_sign": {"agree": 3, "disagree": 0}, "on_each_pair's_order": {"agree": 2, "disagree": 0, "too_close_to_tell": 1}, "mean_difference": 0.25, "mean_absolute_difference_as_percent_of_the_mean_size": 9.9, "mean_absolute_difference_in_changes_between_members_as_percent_of_their_mean_size": 30.9}}}]}